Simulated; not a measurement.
{"material": "I4/mcm CoSn₂(101) on F-43m NbRuSb(110)", "family": "metals on semiconductors and insulators", "design": {"substrate": "NbRuSb", "film": "CoSn2", "fit": 1}, "method": "One abrupt interface between two stoichiometric slabs in vacuum, at 0 K, with the film strained to the substrate. Indices are on the axes of each space group's standard setting. Each crystal was relaxed beforehand in r²SCAN+rVV10 in VASP. The learned potential PET-MAD ranked its faces and endings, and with D3 chose the arrangement, and but for magnetic metals and some other magnets set the film's thinning and inner displacements and each slab's far face, which DFT holds as they are. r²SCAN+rVV10 in our DFT code (PAW, 480 eV, dipole correction) relaxed up to 6 Å on each side of the interface, and the same atoms of each slab alone, for up to three pairs of endings. The values are those of the pair with the highest work of separation less the cost of its two cuts, which is the potential's less what the bare slabs gain in DFT. Band edges are those of the unstrained bulk crystals in HSE06, plus any spin–orbit shift from r²SCAN in VASP, lined up by the atoms' potentials in each slab's middle, and followed to the interface along any field there.", "check_against_measurements": {"summary": "The barriers were compared with published measurements on 249 pairs, whatever face was measured and with a pair's two barriers related by its measured gap, and were 0.45 eV off for electrons and 0.53 for holes (root mean square), with the largest misses on wide gaps. Their differences between two substrates under one metal beat predicting none, though for electrons only narrowly without the gaps of over 5 eV, but those between two metals on one substrate didn't: they were 0.44 eV off against 0.38, though 70% of those measured at 0.2 eV or more had the right sign. The works were compared with those of 62 pairs, mostly from liquid drops on ceramics or glass and then raised by 28% (the median by which the solid metals' calculated surface energies exceed their liquids' measured surface tensions), and were 0.76 J/m² too high on average, most of all on nitrides, SiC and diamond, and their differences were worse than predicting none (1.04 against 0.54 J/m²). The dipole is unchecked. Where two metals' barriers were calculated to differ by 0.65 eV or more, the measured difference was typically a third of that, so a ranking of metals is the calculation's, and may not hold in real contacts. The 25 electron barriers that were calculated at 0.6 eV or less, with 1.5 eV or more for holes, were 0.5 eV too low on average. About a fifth of the library was added after this comparison: most of its magnets, ordered alloys and semimetals, every crystal of over 24 atoms, and those with Pr, Nd or a noble gas. Eleven electron barriers with those metals, seven of them Cr's, were then 0.77 eV off, or 0.43 without Cr on BN, which was 2.2 eV too low. Three more were stopped unfinished.", "properties": {"electron barrier": {"bar": "missed, with an error in a change of substrate of 0.63 eV, against a bar of 0.40 and 1.31 for predicting no change", "least_change_taken_as_resolved": "0.65 eV"}, "hole barrier": {"bar": "missed, with an error in a change of substrate of 0.80 eV, against a bar of 0.40 and 1.71 for predicting no change", "least_change_taken_as_resolved": "0.8 eV"}}, "failed": {"a barrier's change between two metals on one substrate": "an error of 0.44 eV, against a bar of 0.40 and 0.38 for predicting no change", "work of separation": "an error in a change of 1.04 J/m², against a bar of 0.45 and 0.54 for predicting no change"}}, "known_limit": "Against measurements of liquid metals on crystals with a gap, this method's works of separation did worse than predicting no change. They are those of ideal, clean faces, and can be many times the measured ones, above all on diamond, SiC and nitrides. Our DFT code often warns that a k-mesh, which is shifted off Γ, lacks the crystal's symmetry. For 107 bulk crystals with that warning, the HSE06 gaps were within 0.1 eV of VASP's. Its effect on the slabs is untested.", "warnings": ["Nothing tests how far the two crystals would react in time, or whether this interface could be grown. Other faces, endings or oxygen contents can give very different values."], "caution": "Some of these results are doubtful; see the notes after them.", "substrate": {"formula": "NbRuSb", "space_group": "F-43m", "lattice_lengths_A": [6.15, 6.15, 6.15], "face": "(110)", "cells_in_the_ending": 1, "outer_planes_before_relaxing": "NbRuSb, NbRuSb at 2.2 Å", "on_the_relaxed_bare_face": "each element's outermost atom lies at a depth of 0.0 Å for Sb, 0.4 Å for Ru and 0.4 Å for Nb", "hse06_gap_eV": 0.99, "r2scan_rvv10_gap_without_spin_orbit_coupling_eV": 0.56, "spin_orbit_coupling_included": true, "bare_ionisation_energy_eV": 4.67, "bare_electron_affinity_eV": 3.68}, "film": {"formula": "CoSn2", "space_group": "I4/mcm", "lattice_lengths_A": [6.29, 6.29, 5.416], "face": "(101)", "cells_in_the_ending": 1, "outer_planes_before_relaxing": "Sn, Co at 0.3 Å, Sn at 0.7 Å, Sn at 2.1 Å", "on_the_relaxed_bare_face": "each element's outermost atom lies at a depth of 0.0 Å for Sn and 0.5 Å for Co", "note": "The lattice lengths are the unstrained crystal's, and the bare levels the strained film's.", "bare_work_function_eV": 4.47}, "fit": "2 cells of CoSn₂(101) on 2 of NbRuSb(110), with [010] along [001], in 53.5 Å² and 102 atoms; the film is strained by +4.8% and −2.2% in the plane and −1.4% along its normal", "values": {"electron_barrier_eV": 0.21, "hole_barrier_eV": 0.79, "work_of_separation_J_per_m2": 2.75, "shortest_distance_across_A": 2.51, "interface_dipole_eV": 0.59}, "standard_errors": {}, "definitions": {"electron_barrier_eV": "The substrate's conduction edge less the Fermi level.", "hole_barrier_eV": "The Fermi level less the substrate's valence edge.", "work_of_separation_J_per_m2": "The energy to part the interface into two relaxed slabs, with the film still strained.", "shortest_distance_across_A": "The shortest distance between an atom of the substrate and one of the film.", "interface_dipole_eV": "How far joining raises the film's levels against the substrate's, from where a common vacuum level puts them."}, "search": ["the learned potential PET-MAD, with D3's dispersion, relaxed 32 placings, and has a work of separation of 2.77 J/m² for this one", "NbRuSb ends, before relaxing and in one cell of its face, in NbRuSb, NbRuSb at 2.2 Å", "CoSn₂ ends, before relaxing and in one cell of its face, in Sn, Co at 0.3 Å, Sn at 0.7 Å, Sn at 2.1 Å"], "other_endings": [], "bonding": "shortest distance across 2.51 Å (Co–Nb, the film's atom first); contacts within 1.17 times their covalent radii and 0.7 Å of both atoms' shortest: Co–Nb 3.7 per nm² at 2.51–2.70 Å, Sn–Ru 7.5 per nm² at 2.62–2.83 Å, Co–Sb 3.7 per nm² at 2.64–2.65 Å, Sn–Nb 7.5 per nm² at 2.82–3.17 Å, Co–Ru 3.7 per nm² at 2.96–3.04 Å, Sn–Sb 3.7 per nm² at 3.03–3.13 Å", "structure": {"cell_A": [[0.0, 6.15, 0.0], [-8.697, 0.0, 0.0], [0.0, 0.0, 48.0]], "symbols": "Nb Ru Sb Nb Ru Sb Nb Ru Sb Nb Ru Sb Nb Ru Sb Nb Ru Sb Nb Ru Sb Nb Ru Sb Nb Ru Sb Nb Ru Sb Nb Ru Sb Nb Ru Sb Nb Ru Sb Nb Ru Sb Nb Ru Sb Nb Ru Sb Nb Ru Sb Nb Ru Sb Nb Ru Sb Nb Ru Sb Nb Ru Sb Nb Ru Sb Sn Co Sn Sn Co Sn Sn Co Sn Sn Co Sn Sn Co Sn Sn Co Sn Sn Co Sn Sn Co Sn Sn Co Sn Sn Co Sn Sn Co Sn Sn Co Sn", "substrate_atoms": 66, "positions_from_the_learned_potential_A": [[-0.0, 0.06, 7.07], [-2.17, 1.54, 7.09], [-4.35, 3.19, 6.78], [-2.17, 3.06, 9.04], [-8.7, 4.67, 9.1], [-2.17, 6.14, 9.16], [-4.35, 0.01, 11.3], [-2.18, 1.54, 11.3], [-0.0, 3.08, 11.25], [-2.17, 3.07, 13.45], [-4.35, 4.61, 13.45], [-2.17, 0.0, 13.45], [-4.35, 0.0, 15.62], [-2.17, 1.54, 15.62], [-4.35, 3.07, 15.62], [-2.17, 3.07, 17.79], [-4.35, 4.61, 17.79], [-2.17, 0.0, 17.79], [-4.35, 0.0, 19.97], [-2.17, 1.54, 19.97], [-4.35, 3.07, 19.97], [-2.17, 3.07, 22.14], [-4.35, 4.61, 22.14], [-2.17, 0.0, 22.14], [-4.35, 6.13, 24.29], [-2.16, 1.53, 24.33], [-4.35, 3.04, 24.28], [-2.18, 3.05, 26.47], [-4.34, 4.59, 26.41], [-2.15, 6.14, 26.48], [-4.38, 6.1, 28.5], [-2.22, 1.47, 28.7], [-4.3, 3.18, 28.67], [-4.35, 0.06, 7.07], [-6.52, 1.54, 7.09], [-0.0, 3.19, 6.78], [-6.52, 3.06, 9.04], [-4.35, 4.67, 9.1], [-6.52, 6.14, 9.16], [-8.7, 0.01, 11.3], [-6.52, 1.54, 11.3], [-4.35, 3.08, 11.25], [-6.52, 3.07, 13.45], [0.0, 4.61, 13.45], [-6.52, 0.0, 13.45], [0.0, 0.0, 15.62], [-6.52, 1.54, 15.62], [0.0, 3.07, 15.62], [-6.52, 3.07, 17.79], [0.0, 4.61, 17.79], [-6.52, 0.0, 17.79], [0.0, 0.0, 19.97], [-6.52, 1.54, 19.97], [0.0, 3.07, 19.97], [-6.52, 3.07, 22.14], [0.0, 4.61, 22.14], [-6.52, 0.0, 22.14], [-0.0, 6.15, 24.31], [-6.54, 1.53, 24.32], [-0.0, 3.08, 24.31], [-6.52, 3.05, 26.47], [-0.0, 4.61, 26.5], [-6.55, 6.13, 26.45], [-8.66, 6.1, 28.72], [-6.49, 1.5, 28.64], [-0.04, 3.07, 28.61], [-2.66, 0.13, 41.22], [-0.64, 4.56, 40.64], [-3.12, 3.29, 40.7], [-4.9, 5.47, 39.25], [-7.43, 4.5, 38.78], [-1.35, 5.56, 38.47], [-3.01, 3.49, 37.2], [-5.58, 4.51, 36.81], [-3.85, 0.4, 36.51], [-1.16, 5.56, 35.15], [-3.71, 4.53, 34.81], [-6.29, 5.52, 34.48], [-3.64, 0.42, 33.09], [-1.88, 4.52, 32.79], [-4.36, 3.52, 32.48], [-6.26, 5.81, 30.77], [-0.01, 4.63, 30.76], [-2.44, 5.49, 30.44], [-7.01, 3.21, 41.22], [-4.99, 1.48, 40.64], [-7.46, 0.21, 40.7], [-0.55, 2.39, 39.25], [-3.08, 1.43, 38.78], [-5.7, 2.49, 38.47], [-7.36, 0.41, 37.2], [-1.23, 1.43, 36.81], [-8.2, 3.47, 36.51], [-5.49, 2.46, 35.17], [-8.09, 1.44, 34.82], [-2.02, 2.45, 34.51], [-8.09, 3.54, 33.32], [-6.14, 1.35, 32.87], [-0.03, 0.46, 32.44], [-1.72, 2.46, 31.16], [-4.3, 1.53, 30.74], [-6.75, 2.83, 30.87]], "relaxed_positions_A": [[0.0, 0.06, 7.07], [-2.17, 1.54, 7.09], [-4.35, 3.19, 6.78], [-2.17, 3.06, 9.04], [-8.7, 4.67, 9.1], [-2.17, 6.14, 9.16], [-4.35, 0.01, 11.3], [-2.18, 1.54, 11.3], [0.0, 3.08, 11.25], [-2.17, 3.07, 13.45], [-4.35, 4.61, 13.45], [-2.17, 0.0, 13.45], [-4.35, 0.0, 15.62], [-2.17, 1.54, 15.62], [-4.35, 3.07, 15.62], [-2.17, 3.07, 17.79], [-4.35, 4.61, 17.79], [-2.17, 0.0, 17.79], [-4.35, 0.0, 19.97], [-2.17, 1.54, 19.97], [-4.35, 3.07, 19.97], [-2.17, 3.07, 22.14], [-4.35, 4.61, 22.14], [-2.17, 0.0, 22.14], [-4.35, 6.14, 24.3], [-2.17, 1.53, 24.32], [-4.35, 3.05, 24.29], [-2.18, 3.04, 26.49], [-4.35, 4.61, 26.43], [-2.15, 6.13, 26.47], [-4.36, 6.14, 28.55], [-2.2, 1.46, 28.68], [-4.28, 3.18, 28.69], [-4.35, 0.06, 7.07], [-6.52, 1.54, 7.09], [-0.0, 3.19, 6.78], [-6.52, 3.06, 9.04], [-4.35, 4.67, 9.1], [-6.52, 6.14, 9.16], [-8.7, 0.01, 11.3], [-6.52, 1.54, 11.3], [-4.35, 3.08, 11.25], [-6.52, 3.07, 13.45], [0.0, 4.61, 13.45], [-6.52, 0.0, 13.45], [0.0, 0.0, 15.62], [-6.52, 1.54, 15.62], [0.0, 3.07, 15.62], [-6.52, 3.07, 17.79], [0.0, 4.61, 17.79], [-6.52, 0.0, 17.79], [0.0, 0.0, 19.97], [-6.52, 1.54, 19.97], [0.0, 3.07, 19.97], [-6.52, 3.07, 22.14], [0.0, 4.61, 22.14], [-6.52, 0.0, 22.14], [0.0, 6.14, 24.31], [-6.53, 1.53, 24.32], [0.0, 3.07, 24.32], [-6.5, 3.06, 26.51], [0.01, 4.6, 26.5], [-6.54, 6.14, 26.47], [-8.66, 6.12, 28.73], [-6.48, 1.52, 28.65], [-0.04, 3.08, 28.61], [-2.7, 0.14, 41.28], [-0.68, 4.57, 40.71], [-3.16, 3.29, 40.76], [-4.94, 5.47, 39.31], [-7.47, 4.51, 38.84], [-1.39, 5.57, 38.54], [-3.05, 3.49, 37.27], [-5.62, 4.51, 36.87], [-3.89, 0.4, 36.57], [-1.2, 5.58, 35.17], [-3.76, 4.53, 34.87], [-6.33, 5.54, 34.52], [-3.68, 0.41, 33.13], [-1.94, 4.53, 32.82], [-4.38, 3.51, 32.53], [-6.27, 5.83, 30.79], [-0.0, 4.62, 30.75], [-2.41, 5.54, 30.49], [-7.05, 3.21, 41.28], [-5.03, 1.49, 40.71], [-7.51, 0.22, 40.76], [-0.59, 2.4, 39.31], [-3.12, 1.43, 38.84], [-5.74, 2.49, 38.54], [-7.4, 0.42, 37.27], [-1.27, 1.44, 36.87], [-8.24, 3.48, 36.57], [-5.53, 2.47, 35.21], [-8.12, 1.45, 34.86], [-2.04, 2.46, 34.55], [-8.12, 3.56, 33.33], [-6.14, 1.38, 32.89], [-0.03, 0.47, 32.46], [-1.73, 2.48, 31.18], [-4.3, 1.52, 30.77], [-6.75, 2.85, 30.89]], "largest_force_eV_per_A": 0.027}, "notes_on_the_results": {"warnings": ["The slab of NbRuSb carries a field, by which its levels are put 0.22 eV lower at the interface than in its middle. The values are less sure for that.", "Alone, the slab of NbRuSb has states deep in its gap, as a face that isn't fully reconstructed does. Its bare levels, the dipole and the work may therefore be far from a real surface's, and so may the line-up where the crystals hardly bond."]}, "run_times": ["structure search with the learned potential PET-MAD and D3 (102 atoms): 165 s on 16 vCPUs (AMD EPYC).", "r²SCAN+rVV10 potentials and edges of a bulk crystal in our DFT code (3 atoms): 7 s on 16 vCPUs (Intel Xeon).", "HSE06 band edges of a bulk crystal in our DFT code (3 atoms): 9 s on 16 vCPUs (AMD EPYC).", "r²SCAN+rVV10 relaxation of a slab in our DFT code, 3 runs (36 to 102 atoms): 61 to 372 s each on 16 vCPUs (AMD EPYC, Intel Xeon).", "r²SCAN+rVV10 single point of a slab in our DFT code, 3 runs (36 to 102 atoms): 53 to 299 s each on 16 vCPUs (AMD EPYC, Intel Xeon)."]}